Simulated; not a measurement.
{"material": "I-4 ZnAl₂Se₄(100) on C2/c Y₂MoO₆(100)", "family": "junctions of semiconductors and insulators", "design": {"substrate": "Y2MoO6", "film": "ZnAl2Se4", "fit": 1}, "method": "One abrupt interface between two stoichiometric slabs in vacuum, at 0 K, with the film strained to the substrate. Indices are on the axes of each space group's standard setting. Each crystal was relaxed beforehand in r²SCAN+rVV10 in VASP. The learned potential PET-MAD ranked its faces and endings, and with D3 chose the arrangement, and but for magnetic metals and some other magnets set the film's thinning and inner displacements and each slab's far face, which DFT holds as they are. r²SCAN+rVV10 in our DFT code (PAW, 480 eV, dipole correction) relaxed up to 6 Å on each side of the interface, and the same atoms of each slab alone, for up to three pairs of endings. The values are those of the pair with the highest work of separation less the cost of its two cuts, which is the potential's less what the bare slabs gain in DFT. Band edges are those of the unstrained bulk crystals in HSE06, plus any spin–orbit shift from r²SCAN in VASP, lined up by the atoms' potentials in each slab's middle, and followed to the interface along any field there.", "check_against_measurements": {"summary": "The valence offsets were compared with published measurements on 103 pairs, whatever face was measured, and the conduction offsets on 40, many of them derived from measured gaps. They were 0.91 and 0.93 eV off (root mean square). Half of the valence offsets were within 0.38 eV, but 19 missed by over 1 eV, and the worst by 3.9 eV. Sorted afterwards, those with a face that is said to be made neutral by a partly filled plane, or with a warning of a field, did no better than predicting no change, and those with a gap of over 6 eV were about 1.2 eV off. The work and the dipole are unchecked. About a fifth of the library was added after this comparison: most of its magnets, ordered alloys and semimetals, every crystal of over 24 atoms, and those with Pr, Nd or a noble gas.", "properties": {"valence offset": {"bar": "missed, with a mean error in a change of 0.92 eV, against a bar of 0.35 and 1.76 for predicting no change", "least_change_taken_as_resolved": "0.95 eV"}, "conduction offset": {"bar": "missed, with a mean error in a change of 0.70 eV, against a bar of 0.35 and 1.42 for predicting no change", "least_change_taken_as_resolved": "0.95 eV"}}}, "known_limit": "Our DFT code often warns that a k-mesh, which is shifted off Γ, lacks the crystal's symmetry. For 107 bulk crystals with that warning, the HSE06 gaps were within 0.1 eV of VASP's. Its effect on the slabs is untested.", "warnings": ["Only those faces of Y₂MoO₆ that have small cells were tried, so it may have one of lower energy.", "Nothing tests how far the two crystals would react in time, or whether this interface could be grown. Other faces, endings or oxygen contents can give very different values."], "caution": "Some of these results are doubtful; see the notes after them.", "substrate": {"formula": "Y2MoO6", "space_group": "C2/c", "lattice_lengths_A": [16.307, 10.98, 5.335], "face": "(100)", "cells_in_the_ending": 1, "outer_planes_before_relaxing": "O₄, Y₂Mo₂ at 1.1 Å, O₄ at 2.1 Å, O₄ at 2.5 Å", "on_the_relaxed_bare_face": "each element's outermost atom lies at a depth of 0.0 Å for O, 1.1 Å for Mo and 1.3 Å for Y", "hse06_gap_eV": 3.33, "r2scan_rvv10_gap_without_spin_orbit_coupling_eV": 2.3, "spin_orbit_coupling_included": true, "bare_ionisation_energy_eV": 6.96, "bare_electron_affinity_eV": 3.63}, "film": {"formula": "ZnAl2Se4", "space_group": "I-4", "lattice_lengths_A": [5.543, 5.543, 10.852], "face": "(100)", "cells_in_the_ending": 1, "outer_planes_before_relaxing": "Se₂, ZnAl₂ at 1.5 Å, Se₄ at 2.8 Å (the cut goes through a plane of Se₄, and leaves it partly filled, with Se₂)", "on_the_relaxed_bare_face": "each element's outermost atom lies at a depth of 0.0 Å for Se, 1.4 Å for Al and 1.8 Å for Zn", "note": "The lattice lengths are the unstrained crystal's, and the bare levels the strained film's.", "hse06_gap_eV": 3.23, "r2scan_rvv10_gap_without_spin_orbit_coupling_eV": 2.89, "spin_orbit_coupling_included": true, "bare_ionisation_energy_eV": 7.25, "bare_electron_affinity_eV": 4.02}, "fit": "1 cell of ZnAl₂Se₄(100) on 1 of Y₂MoO₆(100), with [010] along [001], in 58.6 Å² and 157 atoms; the film is strained by +1.2% and −3.8% in the plane and +1.5% along its normal", "values": {"valence_offset_eV": 1.56, "conduction_offset_eV": 1.45, "work_of_separation_J_per_m2": 1.23, "shortest_distance_across_A": 1.82, "interface_dipole_eV": 1.84, "alignment": "staggered (type II), with the lower conduction edge in Y₂MoO₆ and the higher valence edge in ZnAl₂Se₄"}, "standard_errors": {}, "definitions": {"valence_offset_eV": "The film's valence edge less the substrate's.", "conduction_offset_eV": "The film's conduction edge less the substrate's.", "work_of_separation_J_per_m2": "The energy to part the interface into two relaxed slabs, with the film still strained.", "shortest_distance_across_A": "The shortest distance between an atom of the substrate and one of the film.", "interface_dipole_eV": "How far joining raises the film's levels against the substrate's, from where a common vacuum level puts them."}, "search": ["the learned potential PET-MAD, with D3's dispersion, relaxed 32 placings, and has a work of separation of 1.30 J/m² for this one", "Y₂MoO₆ ends, before relaxing and in one cell of its face, in O₄, Y₂Mo₂ at 1.1 Å, O₄ at 2.1 Å, O₄ at 2.5 Å", "ZnAl₂Se₄ ends, before relaxing and in one cell of its face, in Se₂, ZnAl₂ at 1.5 Å, Se₄ at 2.8 Å (the cut goes through a plane of Se₄, and leaves it partly filled, with Se₂)"], "other_endings": [], "bonding": "shortest distance across 1.82 Å (Al–O, the film's atom first); contacts within 1.17 times their covalent radii and 0.7 Å of both atoms' shortest: Al–O 3.4 per nm² at 1.82–1.89 Å, Zn–O 1.7 per nm² at 2.01 Å, Se–Y 8.5 per nm² at 2.85–3.53 Å, Se–Mo 1.7 per nm² at 2.94 Å", "structure": {"cell_A": [[5.335, 0.0, 0.0], [0.0, 10.98, 0.0], [0.0, 0.0, 56.0]], "symbols": "O O O O Y Y Mo Mo O O O O O O O O Y Y Y Y O O O O O O O O Mo Mo Y Y O O O O O O O O Y Y Mo Mo O O O O O O O O Y Y Y Y O O O O O O O O Mo Mo Y Y O O O O O O O O Y Y Mo Mo O O O O O O O O Y Y Y Y O O O O O O O O Mo Mo Y Y O O O O Se Se Zn Al Al Se Se Se Se Zn Al Al Se Se Se Se Zn Al Al Se Se Se Se Zn Al Al Se Se Se Se Zn Al Al Se Se Se Se Zn Al Al Se Se Se Se Zn Al Al Se Se", "substrate_atoms": 108, "positions_from_the_learned_potential_A": [[0.94, 5.98, 6.51], [3.6, 5.01, 6.5], [2.69, 8.1, 6.6], [0.02, 2.88, 6.6], [4.08, 9.48, 7.79], [1.41, 1.5, 7.79], [1.72, 6.98, 7.62], [4.39, 4.0, 7.62], [0.35, 7.93, 8.41], [3.02, 3.05, 8.41], [0.26, 10.81, 8.62], [2.93, 0.17, 8.62], [2.49, 5.89, 8.89], [5.16, 5.09, 8.88], [3.06, 8.44, 9.24], [0.4, 2.54, 9.24], [4.23, 1.21, 10.19], [1.56, 9.77, 10.19], [4.27, 6.88, 10.15], [1.6, 4.1, 10.15], [2.84, 2.59, 11.29], [0.17, 8.39, 11.29], [3.38, 5.15, 11.42], [0.71, 5.83, 11.42], [0.27, 0.19, 11.57], [2.94, 10.79, 11.57], [0.08, 3.07, 11.82], [2.74, 7.91, 11.82], [4.01, 3.94, 12.57], [1.34, 7.04, 12.57], [1.73, 1.27, 12.8], [4.4, 9.71, 12.8], [2.78, 3.24, 13.73], [0.12, 7.74, 13.73], [4.83, 4.93, 13.83], [2.16, 6.05, 13.83], [3.52, 0.56, 14.28], [0.85, 10.42, 14.28], [0.23, 2.25, 14.38], [2.89, 8.73, 14.38], [1.28, 4.22, 15.31], [3.95, 6.76, 15.31], [4.33, 1.55, 15.54], [1.67, 9.43, 15.54], [2.94, 2.42, 16.29], [0.27, 8.56, 16.29], [2.73, 5.29, 16.51], [0.07, 5.69, 16.51], [4.98, 0.34, 16.69], [2.31, 10.64, 16.69], [0.18, 2.9, 16.8], [2.85, 8.08, 16.8], [1.45, 6.67, 17.93], [4.12, 4.31, 17.93], [1.45, 1.48, 17.93], [4.12, 9.5, 17.93], [0.05, 8.08, 19.06], [2.72, 2.9, 19.06], [0.59, 10.64, 19.16], [3.26, 0.34, 19.16], [2.83, 5.69, 19.35], [0.16, 5.29, 19.35], [2.63, 8.56, 19.56], [5.3, 2.42, 19.56], [1.23, 9.43, 20.32], [3.9, 1.55, 20.32], [4.28, 6.76, 20.54], [1.61, 4.22, 20.54], [0.0, 8.73, 21.48], [2.67, 2.25, 21.48], [2.04, 10.42, 21.57], [4.71, 0.56, 21.57], [0.74, 6.05, 22.02], [3.4, 4.93, 22.02], [2.78, 7.74, 22.12], [0.11, 3.24, 22.12], [3.83, 9.71, 23.06], [1.17, 1.27, 23.06], [1.55, 7.04, 23.28], [4.22, 3.94, 23.28], [0.19, 7.91, 24.08], [2.84, 3.06, 24.05], [5.29, 10.78, 24.23], [2.61, 0.18, 24.25], [2.17, 5.83, 24.47], [4.84, 5.15, 24.47], [2.78, 8.37, 24.55], [0.1, 2.61, 24.57], [3.98, 1.22, 25.61], [1.33, 9.75, 25.61], [3.93, 6.9, 25.72], [1.32, 4.04, 25.72], [2.55, 2.6, 26.78], [5.25, 8.35, 26.84], [3.14, 5.1, 27.02], [0.49, 5.83, 27.1], [0.04, 0.12, 26.98], [2.7, 10.84, 27.02], [5.18, 3.0, 27.44], [2.4, 7.94, 27.25], [3.75, 3.87, 28.2], [0.98, 7.16, 28.16], [1.44, 1.3, 28.11], [4.1, 9.69, 28.1], [2.6, 2.95, 29.37], [4.72, 7.52, 29.23], [4.49, 4.79, 29.42], [2.1, 6.44, 29.37], [1.93, 0.85, 49.5], [4.74, 8.89, 49.39], [3.01, 1.71, 47.66], [3.72, 8.04, 47.55], [0.71, 10.43, 48.13], [4.73, 6.14, 46.58], [1.93, 3.58, 46.52], [2.01, 9.15, 46.44], [4.72, 0.62, 46.41], [0.7, 7.62, 45.07], [0.67, 2.12, 45.09], [3.34, 4.87, 45.08], [2.05, 0.69, 43.73], [4.59, 9.06, 43.69], [4.77, 3.58, 43.66], [1.98, 6.18, 43.61], [3.35, 2.15, 42.27], [3.35, 7.61, 42.26], [0.68, 10.37, 42.27], [4.72, 6.18, 40.93], [1.92, 3.57, 40.87], [2.1, 9.07, 40.85], [4.64, 0.69, 40.79], [0.68, 7.64, 39.45], [0.68, 2.12, 39.45], [3.35, 4.88, 39.45], [2.05, 0.68, 38.11], [4.59, 9.06, 38.06], [4.77, 3.58, 38.03], [1.98, 6.18, 37.98], [3.35, 2.15, 36.64], [3.35, 7.61, 36.64], [0.68, 10.37, 36.64], [4.76, 6.18, 35.35], [1.94, 3.65, 35.32], [2.07, 9.04, 35.21], [4.62, 0.68, 35.19], [0.72, 7.55, 33.72], [0.64, 2.2, 33.94], [3.36, 4.94, 33.87], [2.07, 0.77, 32.7], [4.44, 8.75, 32.4], [4.77, 3.63, 32.46], [2.08, 6.11, 32.28], [3.17, 2.32, 31.17], [3.38, 7.31, 30.44], [0.54, 10.36, 31.5], [1.89, 9.34, 29.86], [4.7, 0.79, 30.05]], "relaxed_positions_A": [[0.94, 5.98, 6.51], [3.6, 5.01, 6.5], [2.69, 8.1, 6.6], [0.02, 2.88, 6.6], [4.08, 9.48, 7.79], [1.41, 1.5, 7.79], [1.72, 6.98, 7.62], [4.39, 4.0, 7.62], [0.35, 7.93, 8.41], [3.02, 3.05, 8.41], [0.26, 10.81, 8.62], [2.93, 0.17, 8.62], [2.49, 5.89, 8.89], [5.16, 5.09, 8.88], [3.06, 8.44, 9.24], [0.4, 2.54, 9.24], [4.23, 1.21, 10.19], [1.56, 9.77, 10.19], [4.27, 6.88, 10.15], [1.6, 4.1, 10.15], [2.84, 2.59, 11.29], [0.17, 8.39, 11.29], [3.38, 5.15, 11.42], [0.71, 5.83, 11.42], [0.27, 0.19, 11.57], [2.94, 10.79, 11.57], [0.08, 3.07, 11.82], [2.74, 7.91, 11.82], [4.01, 3.94, 12.57], [1.34, 7.04, 12.57], [1.73, 1.27, 12.8], [4.4, 9.71, 12.8], [2.78, 3.24, 13.73], [0.12, 7.74, 13.73], [4.83, 4.93, 13.83], [2.16, 6.05, 13.83], [3.52, 0.56, 14.28], [0.85, 10.42, 14.28], [0.23, 2.25, 14.38], [2.89, 8.73, 14.38], [1.28, 4.22, 15.31], [3.95, 6.76, 15.31], [4.33, 1.55, 15.54], [1.67, 9.43, 15.54], [2.94, 2.42, 16.29], [0.27, 8.56, 16.29], [2.73, 5.29, 16.51], [0.07, 5.69, 16.51], [4.98, 0.34, 16.69], [2.31, 10.64, 16.69], [0.18, 2.9, 16.8], [2.85, 8.08, 16.8], [1.45, 6.67, 17.93], [4.12, 4.31, 17.93], [1.45, 1.48, 17.93], [4.12, 9.5, 17.93], [0.05, 8.08, 19.06], [2.72, 2.9, 19.06], [0.59, 10.64, 19.16], [3.26, 0.34, 19.16], [2.83, 5.69, 19.35], [0.16, 5.29, 19.35], [2.63, 8.56, 19.56], [5.3, 2.42, 19.56], [1.23, 9.43, 20.32], [3.9, 1.55, 20.32], [4.28, 6.76, 20.54], [1.61, 4.22, 20.54], [0.0, 8.73, 21.48], [2.67, 2.25, 21.48], [2.04, 10.42, 21.57], [4.71, 0.56, 21.57], [0.74, 6.05, 22.02], [3.4, 4.93, 22.02], [2.78, 7.74, 22.12], [0.11, 3.24, 22.12], [3.83, 9.71, 23.06], [1.17, 1.27, 23.06], [1.55, 7.04, 23.28], [4.22, 3.94, 23.28], [0.19, 7.92, 24.06], [2.84, 3.06, 24.04], [5.29, 10.78, 24.22], [2.62, 0.18, 24.23], [2.16, 5.83, 24.46], [4.83, 5.15, 24.46], [2.78, 8.36, 24.53], [0.09, 2.61, 24.55], [4.0, 1.21, 25.62], [1.34, 9.75, 25.61], [3.9, 6.89, 25.74], [1.31, 4.03, 25.73], [2.56, 2.58, 26.76], [5.23, 8.35, 26.81], [3.11, 5.09, 27.01], [0.46, 5.83, 27.06], [0.07, 0.12, 26.97], [2.74, 10.83, 27.0], [5.18, 2.99, 27.42], [2.37, 7.94, 27.21], [3.76, 3.86, 28.19], [0.96, 7.16, 28.14], [1.47, 1.29, 28.12], [4.13, 9.69, 28.11], [2.59, 2.98, 29.35], [4.69, 7.53, 29.2], [4.49, 4.82, 29.4], [2.08, 6.5, 29.36], [1.91, 0.87, 49.49], [4.72, 8.91, 49.39], [2.99, 1.73, 47.66], [3.69, 8.06, 47.55], [0.69, 10.45, 48.13], [4.71, 6.17, 46.58], [1.9, 3.6, 46.52], [1.99, 9.17, 46.44], [4.7, 0.65, 46.41], [0.67, 7.65, 45.07], [0.65, 2.14, 45.08], [3.32, 4.89, 45.08], [2.03, 0.72, 43.73], [4.57, 9.08, 43.68], [4.74, 3.6, 43.66], [1.95, 6.2, 43.61], [3.32, 2.17, 42.27], [3.32, 7.63, 42.26], [0.66, 10.39, 42.27], [4.7, 6.2, 40.93], [1.9, 3.59, 40.87], [2.08, 9.09, 40.84], [4.62, 0.71, 40.79], [0.65, 7.66, 39.45], [0.66, 2.14, 39.45], [3.32, 4.9, 39.45], [2.03, 0.71, 38.11], [4.57, 9.08, 38.06], [4.74, 3.6, 38.03], [1.95, 6.2, 37.98], [3.32, 2.17, 36.64], [3.32, 7.63, 36.64], [0.66, 10.39, 36.64], [4.74, 6.19, 35.34], [1.91, 3.68, 35.31], [2.05, 9.07, 35.2], [4.59, 0.7, 35.18], [0.7, 7.57, 33.75], [0.62, 2.22, 33.94], [3.34, 4.96, 33.86], [2.04, 0.79, 32.69], [4.42, 8.76, 32.37], [4.76, 3.66, 32.44], [2.05, 6.13, 32.25], [3.16, 2.35, 31.18], [3.37, 7.34, 30.45], [0.51, 10.39, 31.49], [1.86, 9.39, 29.82], [4.67, 0.83, 30.02]], "largest_force_eV_per_A": 0.039}, "notes_on_the_results": {"warnings": ["ZnAl₂Se₄'s bare levels, and so the dipole, are those of its partly filled plane, and may be far from a real surface's. So may the line-up, where the crystals hardly bond."]}, "run_times": ["structure search with the learned potential PET-MAD and D3 (157 atoms): 458 s on 16 vCPUs (AMD EPYC).", "r²SCAN+rVV10 potentials and edges of a bulk crystal in our DFT code, 2 runs (7 to 36 atoms): 7 to 29 s each on 16 vCPUs (AMD EPYC, Intel Xeon).", "HSE06 band edges of a bulk crystal in our DFT code (36 atoms): 14 s on 60 vCPUs (AMD EPYC).", "HSE06 band edges of a bulk crystal in our DFT code (7 atoms): 12 s on 16 vCPUs (AMD EPYC).", "r²SCAN+rVV10 relaxation of a slab in our DFT code, 3 runs (49 to 157 atoms): 95 to 804 s each on 16 vCPUs (Intel Xeon).", "r²SCAN+rVV10 single point of a slab in our DFT code, 3 runs (49 to 157 atoms): 36 to 446 s each on 16 vCPUs (Intel Xeon)."]}